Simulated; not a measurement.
{"formula": "Sr2GdO4", "space_group": "Pbam", "property": "magnetic ground state among collinear orders", "method": {"name": "r²SCAN", "program": "dft", "known_error": "On compounds whose moments are Gd's in our tests, it told rightly whether a magnet has a net moment or is an antiferromagnet in 74 of 88, and gave a net moment to 14 of the 68 antiferromagnets. Its competing phases and elements may have used one too. Put on one zero, their energies agreed within 0.13 meV per atom in nine of ten, but about one magnetic run in fifty ended in another state."}, "notes": ["The moments are spins alone, and a site's is that within a sphere whose radius is about 0.4 of its atom's shortest bond.", "A label such as O1 counts that element's sites, in the structure's order.", "The polarisation is averaged over about 0.1 eV.", "Without a U, r²SCAN can turn an insulating oxide or halide with moments into a metal.", "r²SCAN can give a metal moments that are too large, or that the real one lacks, and can choose the wrong order."], "caution": "Some of these results are doubtful; see the notes after them.", "structure": {"cell": {"a": 6.186, "b": 10.09, "c": 3.607}, "sites": [["Sr", "4g", 0.0685, 0.3221, 0], ["Gd", "2b", 0, 0, 0.5], ["O", "4g", 0.2278, 0.0477, 0], ["O", "4h", 0.1432, 0.8018, 0.5]], "relaxed_in": "r²SCAN", "starting_structure": "a guess, made by putting other elements into another crystal's structure, and relaxing or resizing it with learned potentials"}, "values": {"magnetic_order": "ferromagnetic", "kind_of_order_is_decided_in_this_method": true, "net_moment_μB_per_formula_unit": 6.0, "magnetisation_T": 0.62, "site_moments_μB": {"Gd": 6.69, "O1": -0.14, "O2": -0.31}, "spin_polarisation_at_fermi_level_percent": 100, "whole_band_gap_of_the_insulating_spin_eV": 4.69, "list_of_orders": [{"order": "parallel spins", "energy_meV_per_magnetic_atom": 0}, {"order": "spins opposed in all of the Gd–Gd pairs at 3.61 Å, all at 5.92 Å and none at 6.19 Å", "energy_meV_per_magnetic_atom": 13.3}, {"order": "spins opposed in half of the Gd–Gd pairs at 3.61 Å, none at 5.92 Å and none at 6.19 Å", "energy_meV_per_magnetic_atom": 17.1}, {"order": "spins opposed in none of the Gd–Gd pairs at 3.61 Å, half at 5.92 Å and none at 6.19 Å", "energy_meV_per_magnetic_atom": 19.9}]}, "ground_state": {"method": "r²SCAN", "program": "dft", "energy_above_hull_meV_per_atom": 80}, "notes_on_the_results": {"notes": ["By their coarse meshes of k-points, the list's energies can be several meV off.", "This is the lowest state found from nine collinear starts. The list's distances and energies, per Gd, are from rougher runs with fewer k-points, on the structure relaxed from parallel spins. With the two compared states relaxed and with the full k-points, the best other state lies 11.8 meV per Gd higher. The list leaves out further states, from +21 up.", "It is a half-metal, with its gap in the minority spin."]}}